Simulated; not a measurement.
{"series": "Grain boundaries in TiC (rock salt): the misorientation of the (114) twin, on other planes through [1-10]", "what_changes": "the plane's inclination to (114)", "about": "These values are gathered from the members' own records, and the series may have further members that aren't given here. A pair of members is compared in the methods that have both. The methods disagree on it if two put it in opposite orders, each by more than any stated margin, and it's otherwise too close to tell if one is within that margin. Signs are counted likewise. A percentage is null where the mean size is within the margin. Agreement between methods doesn't show that they're right.", "quantities": [{"quantity": "the boundary's energy, in J/m²", "methods_and_checks": ["DFT at 0 K in the DFT code, on the lowest form that a search with potentials found, but for any that was set aside. r²SCAN relaxed it, and PBEsol and RPBE are single points, scaled to their own bulk volumes. The boundary has the crystal's own composition. The parted faces keep the boundary's repeat, with no larger reconstruction, and may keep part of the boundary. A larger repeat or a further search may find a weaker cut. Our energies of conducting compounds' boundaries have no lab check, as we found no usable measurement."], "members": [{"member": "0.0°, Σ9 (114)[1-10] symmetric tilt boundary", "r²SCAN": 1.845, "PBEsol": 1.808, "RPBE": 1.528}, {"member": "35.3°, Σ9 (111)/(-1-15)[1-10] asymmetric tilt boundary", "r²SCAN": 2.198, "PBEsol": 2.156, "RPBE": 1.877}], "agreement": {"margin": 0.02, "all methods": {"on_each_member's_sign": {"agree": 2, "disagree": 0}, "on_each_pair's_order": {"agree": 1, "disagree": 0}}, "PBEsol against r²SCAN": {"on_each_member's_sign": {"agree": 2, "disagree": 0}, "on_each_pair's_order": {"agree": 1, "disagree": 0}, "mean_difference": -0.0395, "mean_absolute_difference_as_percent_of_the_mean_size": 2.0, "mean_absolute_difference_in_changes_between_members_as_percent_of_their_mean_size": 1.4}, "RPBE against r²SCAN": {"on_each_member's_sign": {"agree": 2, "disagree": 0}, "on_each_pair's_order": {"agree": 1, "disagree": 0}, "mean_difference": -0.319, "mean_absolute_difference_as_percent_of_the_mean_size": 15.8, "mean_absolute_difference_in_changes_between_members_as_percent_of_their_mean_size": 1.1}}}, {"quantity": "the work of separation, in J/m²", "methods_and_checks": ["DFT at 0 K in the DFT code, on the lowest form that a search with potentials found, but for any that was set aside. r²SCAN relaxed it, and PBEsol and RPBE are single points, scaled to their own bulk volumes. The boundary has the crystal's own composition. The parted faces keep the boundary's repeat, with no larger reconstruction, and may keep part of the boundary. A larger repeat or a further search may find a weaker cut. Our energies of conducting compounds' boundaries have no lab check, as we found no usable measurement."], "members": [{"member": "0.0°, Σ9 (114)[1-10] symmetric tilt boundary", "r²SCAN": 3.54, "PBEsol": 3.79, "RPBE": 2.85}, {"member": "35.3°, Σ9 (111)/(-1-15)[1-10] asymmetric tilt boundary", "r²SCAN": 3.81, "PBEsol": 4.16, "RPBE": 3.18}], "agreement": {"margin": 0.04, "all methods": {"on_each_member's_sign": {"agree": 2, "disagree": 0}, "on_each_pair's_order": {"agree": 1, "disagree": 0}}, "PBEsol against r²SCAN": {"on_each_member's_sign": {"agree": 2, "disagree": 0}, "on_each_pair's_order": {"agree": 1, "disagree": 0}, "mean_difference": 0.3, "mean_absolute_difference_as_percent_of_the_mean_size": 8.2, "mean_absolute_difference_in_changes_between_members_as_percent_of_their_mean_size": 37.0}, "RPBE against r²SCAN": {"on_each_member's_sign": {"agree": 2, "disagree": 0}, "on_each_pair's_order": {"agree": 1, "disagree": 0}, "mean_difference": -0.66, "mean_absolute_difference_as_percent_of_the_mean_size": 18.0, "mean_absolute_difference_in_changes_between_members_as_percent_of_their_mean_size": 22.2}}}, {"quantity": "the excess volume, in Å³/Å²", "methods_and_checks": ["DFT at 0 K in the DFT code, on the lowest form that a search with potentials found, but for any that was set aside. r²SCAN relaxed it, and PBEsol and RPBE are single points, scaled to their own bulk volumes. The boundary has the crystal's own composition. The parted faces keep the boundary's repeat, with no larger reconstruction, and may keep part of the boundary. A larger repeat or a further search may find a weaker cut. Our energies of conducting compounds' boundaries have no lab check, as we found no usable measurement."], "members": [{"member": "0.0°, Σ9 (114)[1-10] symmetric tilt boundary", "r²SCAN": 0.28}, {"member": "35.3°, Σ9 (111)/(-1-15)[1-10] asymmetric tilt boundary", "r²SCAN": 0.18}]}]}